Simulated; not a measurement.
{"formula": "Na2TcH9", "space_group": "P-62m", "property": "effective masses", "method": {"name": "r²SCAN without spin–orbit coupling or phonons, as the bare bands' conductivity masses, averaged over each edge's carriers at 300 K", "program": "The DFT code and BoltzTraP2 26.3.1", "known_error": "We have no test on bands as narrow as its holes', whose masses depend strongly on the functional, and whose real carriers often hop as small polarons, while in our tests the electrons' masses of 12 semiconductors were 8% off HSE06's."}, "notes": ["A carrier's mass is the harmonic mean over directions.", "The distance to the next band is the least at one k-point, among the states within 0.1 eV of the edge.", "The remaining notes are on the crystal's structure and ground state.", "The gap in r²SCAN is typically 20 to 30% too narrow, by our tests."], "values": {"electron_mass_mₑ": 2.9, "electron_masses_by_direction_mₑ": {"in the ab plane": 3.5, "along c": 2.2}, "electron_density_of_states_mass_mₑ": 6.3, "effective_density_of_conduction_states_at_300_K_per_cm3": 4e+20, "conduction_bottom_at": "H", "distance_to_the_next_conduction_band_eV": 0.12, "hole_mass_mₑ": 3.7, "hole_masses_by_direction_mₑ": {"in the ab plane": 8.2, "along c": 1.8}, "hole_density_of_states_mass_mₑ": 4.5, "effective_density_of_valence_states_at_300_K_per_cm3": 2.4e+20, "valence_top_at": "H", "distance_to_the_next_valence_band_eV": 0.0}, "structure": {"cell": {"a": 8.637, "c": 5.068}, "sites": [["Na", "3f", 0.3992, 0, 0], ["Na", "3g", 0.7341, 0, 0.5], ["Tc", "1a", 0, 0, 0], ["Tc", "2d", "1/3", "2/3", 0.5], ["H", "3f", 0.8092, 0, 0], ["H", "6i", 0.1386, 0, 0.2319], ["H", "6k", 0.1394, 0.4805, 0.5], ["H", "12l", 0.2007, 0.673, 0.2626]], "relaxed_in": "r²SCAN", "starting_structure": "a guess, made by putting other elements into another crystal's structure, and relaxing or resizing it with learned potentials"}, "ground_state": {"method": "r²SCAN", "program": "dft", "energy_above_hull_meV_per_atom": 0, "magnetic_order": "none"}, "run_times": {"this_property": ["r²SCAN single point with band energies, 5 runs (36 atoms, 45 k-points): from 11 s (bands at 25 k-points) to 64 s (bands at 320 k-points) on 16 vCPUs (Intel Xeon), summing to 3.0 min.", "BoltzTraP2, band interpolation and Boltzmann transport (36 atoms, 7 bands, 379 irreducible k-points): 5 s on 4 vCPUs (AMD EPYC).", "Together these used 49 vCPU-minutes."]}}